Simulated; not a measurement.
{"formula": "AcPtAl2Ge", "space_group": "I4mm", "property": "orbital make-up of the electronic states", "method": {"name": "r²SCAN, with Löwdin's projections of the states", "program": "our DFT code", "known_error": "In our tests on 61 crystals, our DFT code and VASP agreed within 0.05 eV on a centre and 1 point on a share nine times in ten, but another choice of orbitals often changes a share by 10 to 60% of itself, and typically moves a centre by 0.1 eV, or by 0.3 for an early metal's d and 0.7 for a metal's p."}, "notes": ["Our DFT code projects the states on free atoms' orbitals, made orthogonal by Löwdin's method, and our own script averages over energy, so counts and shares are approximate.", "A shell's centre is the mean energy of the middle 80% of its filled states, over all its element's atoms, and its marks are the means around their 10% and 90% points. Its count includes its share of the bonds, so a formally empty shell has one too.", "Energies are from the Fermi level, and states are counted down to −12 eV, or −17 for Ac 6d, Al 3p, Ge 4s and Ge 4p. A shell may have gaps between its marks, so its centre is a mean and needn't be a level. Weight in a distant band can pull a mark far out, and the centre too.", "Densities of states are of both spins, and are converged to about 5%, except beside narrow peaks and in dips. Those at the Fermi level are averaged over about 0.1 eV, so beside a steep edge they take in its tail.", "The rest of the states lies in shells that aren't named, such as most elements' outer s, or in no orbital, as between the atoms. Most metals' empty p shells aren't projected on, so their neighbours' counts and shares take in part of that weight.", "The d shell of Ac is wide enough to take in part of the neighbours' states, so its weight in the filled states and at the Fermi level can be too high.", "The f shell of Ac is empty in the free atom, so its count is mixed in from other states, and its weight in the filled states and at the Fermi level depends much on the projection.", "These states are calculated without spin–orbit coupling, which would split Pt 5d."], "structure": {"cell": {"a": 4.386, "c": 10.912}, "sites": [["Ac", "2a", 0, 0, 0], ["Pt", "2a", 0, 0, 0.349], ["Al", "4b", 0, 0.5, 0.2427], ["Ge", "2a", 0, 0, 0.5849]], "relaxed_in": "r²SCAN", "starting_structure": "a guess, made by putting other elements into another crystal's structure, and relaxing or resizing it with learned potentials"}, "values": {"filled_shells": {"Ac 6d": {"electrons_per_atom": 2.3, "centre_eV": -3.03, "lower_mark_eV": -8.1, "upper_mark_eV": -0.5}, "Ac 5f": {"electrons_per_atom": 0.5, "centre_eV": -3.25, "lower_mark_eV": -7.5, "upper_mark_eV": -0.5}, "Pt 5d": {"electrons_per_atom": 9.0, "centre_eV": -4.09, "lower_mark_eV": -5.3, "upper_mark_eV": -2.5}, "Al 3p": {"electrons_per_atom": 2.0, "centre_eV": -3.78, "lower_mark_eV": -9.5, "upper_mark_eV": -0.7}, "Ge 4s": {"electrons_per_atom": 1.3, "centre_eV": -8.71, "lower_mark_eV": -10.4, "upper_mark_eV": -4.0}, "Ge 4p": {"electrons_per_atom": 2.9, "centre_eV": -3.08, "lower_mark_eV": -7.4, "upper_mark_eV": -1.0}}, "states_at_the_fermi_level_per_eV_per_atom": 0.26, "mean_states_per_eV_per_atom_in_ranges_from_the_fermi_level": {"−1.5 to 0 eV": 0.4, "−0.3 to 0 eV": 0.31, "0 to 0.3 eV": 0.23, "0 to 1.5 eV": 0.32}, "shares_at_the_fermi_level_percent": {"Al 3p": 32, "Ac 6d": 27, "Ge 4p": 12, "Pt 5d": 9, "Ac 5f": 6, "Ge 4s": 1, "the rest": 13}, "states_at_the_fermi_level_per_eV_per_atom_of_its_element": {"Ac 6d": 0.35, "Ac 5f": 0.076, "Pt 5d": 0.12, "Al 3p": 0.2, "Ge 4s": 0.014, "Ge 4p": 0.16}}, "ground_state": {"method": "r²SCAN", "program": "our DFT code", "energy_above_hull_meV_per_atom": 0, "magnetic_order": "none"}, "notes_on_the_results": {"notes": ["Within 1.5 eV of the Fermi level the density of states, per eV and atom and averaged over about 0.1 eV, is highest (0.56) at the lower end of that range. Within 1.5 eV of the Fermi level it is lowest (0.21) at +0.30 eV."]}, "run_times": {"this_property": ["Our DFT code, r²SCAN single point with density of states (5 atoms, 9×9×9 k-mesh, 16×16×16 k-mesh for the density of states): 83 s on 4 vCPUs (Intel Xeon)."]}}